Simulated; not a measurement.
{"series": "Adsorption of the compounds M(acac)3 on hydroxylated α-Al₂O₃(0001), with 15.3 bridging OH per nm²", "what_changes": "the central atom M", "about": "These values are gathered from the members' own records, and the series may have further members that aren't given here. A pair of members is compared in the methods that have both. The methods disagree on it if two put it in opposite orders, each by more than any stated margin, and it's otherwise too close to tell if one is within that margin. Signs are counted likewise. A percentage is null where the mean size is within the margin. Agreement between methods doesn't show that they're right.", "quantities": [{"quantity": "adsorption energy, in eV", "methods_and_checks": ["Plane-wave PAW DFT, with one adsorbate in a periodic slab's cell. A learned potential proposed the poses, r²SCAN+rVV10 relaxed the best, and the other functionals took its lowest structure, which they relaxed again on metals and left as it was elsewhere, so another form may be lower in them. Each value is for the lowest structure found in which the adsorbate stays whole, counted from the clean slab and the free adsorbate, and is negative for binding. A member that reacted in every start, or in effect in its lowest structure, is missing. Reactions weren't searched for and no barrier was calculated, so a member with no remark on a lower product may be only metastable too. Members can also differ in their cell, as each one's coverage shows, and unlike surfaces in their slab's thickness and in how fully they're ended."], "members": [{"member": "Al(acac)3", "note": "0.7 per nm²; Al bonded to the surface's O at 1.94 Å, hydrogen-bonded, with 1 Al–O bond much stretched, with 1 Al–O bond of the slab opened; its class is unchecked against measurements; its own record has a doubt", "r²SCAN+rVV10": -1.45, "rev-vdW-DF2": -1.27, "RPBE-D3": -1.42, "HSE06-D3": -1.61, "ωB97M-V": -1.62}, {"member": "Cr(acac)3", "note": "0.7 per nm²; hydrogen-bonded; its class is unchecked against measurements", "r²SCAN+rVV10": -0.99, "rev-vdW-DF2": -0.82, "RPBE-D3": -0.96, "HSE06-D3": -1.12, "ωB97M-V": -1.13}, {"member": "Fe(acac)3", "note": "0.7 per nm²; hydrogen-bonded; its class is unchecked against measurements", "r²SCAN+rVV10": -1.31, "rev-vdW-DF2": -1.15, "RPBE-D3": -1.34, "HSE06-D3": -1.42, "ωB97M-V": -1.39}, {"member": "Co(acac)3", "note": "0.7 per nm²; no bond to the surface; its class is unchecked against measurements", "r²SCAN+rVV10": -0.92, "rev-vdW-DF2": -0.79, "RPBE-D3": -0.98, "HSE06-D3": -1.1, "ωB97M-V": -0.98}, {"member": "Ga(acac)3", "note": "0.7 per nm²; Ga bonded to the surface's O at 2.01 Å, hydrogen-bonded, with 1 Ga–O bond much stretched; its class is unchecked against measurements; its own record has a doubt", "r²SCAN+rVV10": -1.56, "rev-vdW-DF2": -1.38, "RPBE-D3": -1.51, "HSE06-D3": -1.72, "ωB97M-V": -1.75}, {"member": "Ru(acac)3", "note": "0.7 per nm²; hydrogen-bonded; its class is unchecked against measurements", "r²SCAN+rVV10": -1.03, "rev-vdW-DF2": -0.85, "RPBE-D3": -1.04, "HSE06-D3": -1.17, "ωB97M-V": -1.17}, {"member": "Rh(acac)3", "note": "0.7 per nm²; no bond to the surface; its class is unchecked against measurements", "r²SCAN+rVV10": -0.91, "rev-vdW-DF2": -0.73, "RPBE-D3": -0.98, "HSE06-D3": -1.05, "ωB97M-V": -1.0}, {"member": "In(acac)3", "note": "0.7 per nm²; In bonded to the surface's O at 2.22 Å, hydrogen-bonded; its class is unchecked against measurements", "r²SCAN+rVV10": -1.91, "rev-vdW-DF2": -1.63, "RPBE-D3": -1.7, "HSE06-D3": -2.0, "ωB97M-V": -2.07}, {"member": "Ir(acac)3", "note": "0.7 per nm²; Ir bonded to the surface's O at 2.15 Å, hydrogen-bonded, with 1 Ir–O bond much stretched, in effect a substitution, in which an OH of the slab has replaced one of a ligand's two O on the Ir; its class is unchecked against measurements; its own record has a doubt", "r²SCAN+rVV10": -1.21, "rev-vdW-DF2": -0.98, "RPBE-D3": -1.25, "HSE06-D3": -1.44, "ωB97M-V": -1.52}], "agreement": {"margin": 0.05, "all methods": {"on_each_member's_sign": {"agree": 9, "disagree": 0}, "on_each_pair's_order": {"agree": 31, "disagree": 1, "too_close_to_tell": 4}}, "rev-vdW-DF2 against r²SCAN+rVV10": {"on_each_member's_sign": {"agree": 9, "disagree": 0}, "on_each_pair's_order": {"agree": 33, "disagree": 0, "too_close_to_tell": 3}, "mean_difference": 0.188, "mean_absolute_difference_as_percent_of_the_mean_size": 15.0, "mean_absolute_difference_in_changes_between_members_as_percent_of_their_mean_size": 11.7}, "RPBE-D3 against r²SCAN+rVV10": {"on_each_member's_sign": {"agree": 9, "disagree": 0}, "on_each_pair's_order": {"agree": 32, "disagree": 0, "too_close_to_tell": 4}, "mean_difference": 0.0122, "mean_absolute_difference_as_percent_of_the_mean_size": 4.7, "mean_absolute_difference_in_changes_between_members_as_percent_of_their_mean_size": 23.2}, "HSE06-D3 against r²SCAN+rVV10": {"on_each_member's_sign": {"agree": 9, "disagree": 0}, "on_each_pair's_order": {"agree": 32, "disagree": 0, "too_close_to_tell": 4}, "mean_difference": -0.149, "mean_absolute_difference_as_percent_of_the_mean_size": 11.9, "mean_absolute_difference_in_changes_between_members_as_percent_of_their_mean_size": 11.9}, "ωB97M-V against r²SCAN+rVV10": {"on_each_member's_sign": {"agree": 9, "disagree": 0}, "on_each_pair's_order": {"agree": 33, "disagree": 1, "too_close_to_tell": 2}, "mean_difference": -0.149, "mean_absolute_difference_as_percent_of_the_mean_size": 11.9, "mean_absolute_difference_in_changes_between_members_as_percent_of_their_mean_size": 21.2}}}]}